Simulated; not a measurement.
{"property": "wetting of a surface by a metal: the energies of its first pseudomorphic layers", "metal": "Ta", "substrate": "Ir(110)", "series": ["Whole layers on Ir(110), by the metal", "Whole layers of Ta, by the substrate"], "slab": "The slab was cut from the bulk crystal, and its lowest 3 atoms are held. Its cell has 11 atoms.", "method": "Plane-wave PAW DFT, with a dipole correction, a 18×13 k-mesh shifted off Γ and 0.15 eV of Gaussian smearing, from which the energies are extrapolated to none. r²SCAN+rVV10 (cutoff 570 eV) chose the structures. PBEsol (420 eV), rev-vdW-DF2 (420 eV) and RPBE (420 eV) relaxed those again wherever they give a value, with no wider search. Each of these has its own lattice constant. In the DFT code each final energy had a search for lower electronic states with collinear spins, which doesn't try every magnetic order. There is no spin–orbit, zero-point or thermal term, and no vibrations were calculated. The free atom is in each method's lowest state, which needn't be the real atom's.", "search": "Each layer has one atom in the face's smallest cell. It was relaxed from each deep hollow of the best stack so far. The stacks of two and three were also built whole on the clean slab, with each layer in either of its two deepest places, and relaxed. Each method then relaxed the best again from a shifted start with no symmetry, while the other places may be saddles. The buried layer began as the first, with its atom and the substrate's top one swapped. The face's smallest cell allows nothing with a longer period, such as a slightly denser or looser layer, a dislocation, a ripple, or an alloy or antiferromagnetic order within a layer, any of which could lie lower. The clean face is unreconstructed too, which favours wetting where the real one reconstructs.", "definitions": "A layer's energy is the best stack's with it less the best without it, for each atom, over the unstrained bulk metal. If the first is negative, a whole layer is lower than large islands on this bare surface, so the metal wets it in equilibrium. If it's positive, this pseudomorphic layer alone doesn't wet.", "known_errors": "This method missed our own mark against measurements. In r²SCAN+rVV10 the first layer's sign gave the observed growth in 29 of 35 pairs, and wrongly said 'wets' in 1 and 'does not wet' in 5, while guessing that metals alone are wetted gets 29. Most of the latter misses are cobalt's. Real growth needn't be in equilibrium, and no nitride or carbide was among those pairs. On twelve of their own faces, metals' layers, which should be zero, were within 0.04 eV of it (about 1% of their cohesive energies). The smallest cell can hold a layer that isn't stable. ", "layers'_energies_over_the_bulk_metal_eV": {"layer 1": {"r²SCAN+rVV10": -1.13, "PBEsol": -0.97, "rev-vdW-DF2": -0.95, "RPBE": -0.85}, "layer 2": {"r²SCAN+rVV10": 0.45, "PBEsol": 0.35, "rev-vdW-DF2": 0.33, "RPBE": 0.39}, "layer 3": {"r²SCAN+rVV10": 0.12, "PBEsol": 0.12, "rev-vdW-DF2": 0.1, "RPBE": 0.1}}, "agreement_on_the_sign": {"layer 1": "all 4 methods agree", "layer 2": "all 4 methods agree", "layer 3": "all 4 methods agree"}, "first_layer's_change_of_the_surface_energy_J_per_m2": {"r²SCAN+rVV10": -1.74, "PBEsol": -1.5, "rev-vdW-DF2": -1.45, "RPBE": -1.27}, "first_layer's_binding_against_free_atoms_eV": {"r²SCAN+rVV10": 9.43, "PBEsol": 9.9, "rev-vdW-DF2": 9.21, "RPBE": 8.32}, "first_layer_buried_under_the_substrate's_top_layer_over_lying_on_it_eV": {"r²SCAN+rVV10": -0.65, "PBEsol": -0.64, "rev-vdW-DF2": -0.72, "RPBE": -0.75}, "free_atom's_unpaired_electrons": {"r²SCAN+rVV10": 3.0, "PBEsol": 3.0, "rev-vdW-DF2": 3.0, "RPBE": 3.0}, "bulk_metal_cohesive_energy_eV": {"r²SCAN+rVV10": 8.3, "PBEsol": 8.93, "rev-vdW-DF2": 8.26, "RPBE": 7.48}, "in_r²SCAN+rVV10": {"surface_cell_ang": [[2.711, 0.0], [0.0, 3.834]], "bulk_metal": "bcc, with a = 3.294 Å", "principal_strains_of_the_layers_percent": {"against fcc (110) at the same volume per atom": [-7.6, -7.6]}, "clean_slab": {"work_function_eV": 4.93}, "with 1 layer": {"neighbours_beneath_from_the_first_layer_up": ["4 Ir at 2.67 Å and 1 Ir at 2.69 Å, and straight above Ir at a depth of 2.69 Å"], "bader_charges_from_the_first_layer_up_e": [1.01], "Hirshfeld_moments_from_the_first_layer_up_muB": [0.71], "top_layer's_d_band_centre_within_-10_to_8_eV_of_the_Fermi_level_eV": 0.48, "work_function_eV": 4.05, "atoms_ang": ["Ir 0.000 0.000 2.000", "Ir 1.356 1.917 3.356", "Ir 0.000 0.000 4.711", "Ir 1.356 1.917 6.076", "Ir 0.000 0.000 7.392", "Ir 1.356 1.917 8.763", "Ir 0.000 0.000 10.111", "Ir 1.356 1.917 11.460", "Ir 0.000 0.000 12.844", "Ir 1.356 1.917 14.205", "Ir 0.000 0.000 15.626", "Ta 1.356 1.917 16.894"]}, "with 2 layers": {"neighbours_beneath_from_the_first_layer_up": ["4 Ir at 2.74 Å and 1 Ir at 2.79 Å, and straight above Ir at a depth of 2.79 Å", "4 Ta at 2.88 Å and 1 Ir at 3.08 Å, and straight above Ir at a depth of 3.08 Å"], "bader_charges_from_the_first_layer_up_e": [0.8, 0.06], "Hirshfeld_moments_from_the_first_layer_up_muB": [0.01, -0.4], "top_layer's_d_band_centre_within_-10_to_8_eV_of_the_Fermi_level_eV": 0.98, "work_function_eV": 4.15, "atoms_ang": ["Ir 0.000 0.000 2.000", "Ir 1.356 1.917 3.356", "Ir 0.000 0.000 4.711", "Ir 1.356 1.917 6.078", "Ir 0.000 0.000 7.388", "Ir 1.355 1.917 8.770", "Ir 0.000 0.000 10.115", "Ir 1.355 1.917 11.453", "Ir -0.001 0.000 12.854", "Ir 1.355 1.917 14.197", "Ir -0.001 0.000 15.570", "Ta 1.354 1.917 16.984", "Ta 2.710 3.834 18.654"]}, "with 3 layers": {"neighbours_beneath_from_the_first_layer_up": ["4 Ir at 2.72 Å and 1 Ir at 2.77 Å, and straight above Ir at a depth of 2.77 Å", "4 Ta at 2.92 Å and 1 Ir at 3.10 Å, and straight above Ir at a depth of 3.10 Å", "4 Ta at 2.82 Å and 1 Ta at 3.29 Å, and straight above Ta at a depth of 3.29 Å"], "bader_charges_from_the_first_layer_up_e": [0.91, 0.07, -0.04], "Hirshfeld_moments_from_the_first_layer_up_muB": [0.02, 0.02, -0.41], "top_layer's_d_band_centre_within_-10_to_8_eV_of_the_Fermi_level_eV": 0.96, "work_function_eV": 4.09, "atoms_ang": ["Ir 0.000 0.000 2.000", "Ir 1.356 1.917 3.356", "Ir 0.000 0.000 4.711", "Ir 1.356 1.917 6.077", "Ir 0.000 0.000 7.388", "Ir 1.356 1.917 8.768", "Ir 0.000 0.000 10.112", "Ir 1.356 1.917 11.453", "Ir 0.000 0.000 12.850", "Ir 1.356 1.917 14.195", "Ir 0.000 0.000 15.592", "Ta 1.356 1.917 16.960", "Ta 2.711 3.834 18.690", "Ta 4.066 5.751 20.250"]}, "with the buried layer": {"top_atoms_ang": ["Ir 0.000 0.000 12.845", "Ir 1.356 1.917 14.186", "Ta 0.000 0.000 15.649", "Ir 1.356 1.917 16.956"]}}, "run_times": ["r²SCAN+rVV10 relaxation of a bulk metal in the DFT code, 2 runs (1 atoms): 12 to 18 s each on 8 vCPUs (AMD EPYC).", "r²SCAN+rVV10 relaxation of a clean slab (11 atoms): 221 s on 16 vCPUs (AMD EPYC).", "r²SCAN+rVV10 relaxation of whole layers, with the search for lower states, in the DFT code, 16 runs (12 to 14 atoms): 266 to 6,042 s each on 8 vCPUs (AMD EPYC, AMD EPYC 9755, Intel Xeon).", "r²SCAN+rVV10 relaxation of whole layers from a shifted start, with no symmetry, in the DFT code, 4 runs (12 to 14 atoms): 104 to 554 s each on 8 vCPUs (AMD EPYC).", "PBEsol relaxation of a bulk metal in the DFT code, 2 runs (1 atoms): 8 s each on 8 vCPUs (AMD EPYC).", "PBEsol relaxation of a clean slab (11 atoms): 13 s on 16 vCPUs (AMD EPYC).", "PBEsol relaxation of whole layers, with the search for lower states, in the DFT code, 4 runs (12 to 14 atoms): 77 to 183 s each on 8 vCPUs (AMD EPYC).", "PBEsol relaxation of whole layers from a shifted start, with no symmetry, in the DFT code, 4 runs (12 to 14 atoms): 56 to 138 s each on 8 vCPUs (AMD EPYC).", "rev-vdW-DF2 relaxation of a bulk metal in the DFT code, 2 runs (1 atoms): 7 to 11 s each on 8 vCPUs (AMD EPYC).", "rev-vdW-DF2 relaxation of a clean slab (11 atoms): 15 s on 16 vCPUs (AMD EPYC).", "rev-vdW-DF2 relaxation of whole layers, with the search for lower states, in the DFT code, 4 runs (12 to 14 atoms): 81 to 274 s each on 8 vCPUs (AMD EPYC, Intel Xeon).", "rev-vdW-DF2 relaxation of whole layers from a shifted start, with no symmetry, in the DFT code, 4 runs (12 to 14 atoms): 66 to 139 s each on 8 vCPUs (AMD EPYC).", "RPBE relaxation of a bulk metal in the DFT code, 2 runs (1 atoms): 9 s each on 8 vCPUs (AMD EPYC).", "RPBE relaxation of a clean slab (11 atoms): 15 s on 16 vCPUs (AMD EPYC).", "RPBE relaxation of whole layers, with the search for lower states, in the DFT code, 4 runs (12 to 14 atoms): 123 to 276 s each on 8 vCPUs (AMD EPYC).", "RPBE relaxation of whole layers from a shifted start, with no symmetry, in the DFT code, 4 runs (12 to 14 atoms): 78 to 548 s each on 8 vCPUs (AMD EPYC).", "r²SCAN+rVV10 single point of a clean slab, with the search for lower states, in the DFT code (11 atoms): 200 s on 16 vCPUs (AMD EPYC).", "r²SCAN+rVV10 states of a free atom in the DFT code (1 atoms): 64 s on 8 vCPUs (AMD EPYC).", "PBEsol single point of a clean slab, with the search for lower states, in the DFT code (11 atoms): 48 s on 16 vCPUs (AMD EPYC).", "PBEsol states of a free atom in the DFT code (1 atoms): 16 s on 8 vCPUs (AMD EPYC).", "rev-vdW-DF2 single point of a clean slab, with the search for lower states, in the DFT code (11 atoms): 61 s on 16 vCPUs (AMD EPYC).", "rev-vdW-DF2 states of a free atom in the DFT code (1 atoms): 31 s on 8 vCPUs (AMD EPYC).", "RPBE single point of a clean slab, with the search for lower states, in the DFT code (11 atoms): 53 s on 16 vCPUs (AMD EPYC).", "RPBE states of a free atom in the DFT code (1 atoms): 17 s on 8 vCPUs (AMD EPYC)."]}